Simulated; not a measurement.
{"formula": "Fr2TlYF6", "space_group": "Fm-3m", "property": "orbital make-up of the electronic states", "method": {"name": "r²SCAN, with Löwdin's projections of the states", "program": "our DFT code", "known_error": "In our tests on 61 crystals, our DFT code and VASP agreed within 0.05 eV on a centre and 1 point on a share nine times in ten, but another choice of orbitals often changes a share by 10 to 60% of itself, and typically moves a centre by 0.1 eV, or by 0.3 for an early metal's d and 0.7 for a metal's p."}, "notes": ["Our DFT code projects the states on free atoms' orbitals, made orthogonal by Löwdin's method, and our own script averages over energy, so counts and shares are approximate.", "A shell's centre is the mean energy of the middle 80% of its filled states, over all its element's atoms, and its marks are the means around their 10% and 90% points. Its count includes its share of the bonds, so a formally empty shell has one too.", "What a shell has below the lowest energy that is counted, as in the 2s bands of N, O and F, is left out, so its count can be short.", "Energies are from the valence-band top, and states are counted down to −12 eV, or −17 for Tl 6s. A shell may have gaps between its marks, so its centre is a mean and needn't be a level. Weight in a distant band can pull a mark far out, and the centre too.", "The shares of the highest filled and the lowest empty state are means over any states that are degenerate with them. Those within 0.3 eV can differ, since a flatter band nearby can outweigh that state.", "The d shell of Y is wide enough to take in part of the neighbours' states, so its weight in the filled states can be too high.", "These states are calculated without spin–orbit coupling, which would split Tl 6p.", "The remaining notes are on the crystal's structure and ground state.", "Nearly all the compounds of Fr from which the hull is built are copies of like elements' compounds, so a missing competing phase is likelier than usual.", "The gap of a halide in r²SCAN is typically 25 to 35% too narrow, by our tests.", "With spin–orbit coupling a gap in r²SCAN is usually too narrow, so it needn't be nearer the real one than the gap without."], "caution": "Some of these results are doubtful; see the notes after them.", "values": {"filled_shells": {"Tl 6s": {"electrons_per_atom": 1.9, "centre_eV": -1.92, "lower_mark_eV": -4.6, "upper_mark_eV": -0.1}, "Tl 6p": {"electrons_per_atom": 0.5, "centre_eV": -3.65, "lower_mark_eV": -5.7, "upper_mark_eV": -2.5}, "Y 4d": {"electrons_per_atom": 1.1, "centre_eV": -3.26, "lower_mark_eV": -5.0, "upper_mark_eV": -2.5}, "F 2p": {"electrons_per_atom": 5.7, "centre_eV": -2.6, "lower_mark_eV": -3.6, "upper_mark_eV": -2.1}}, "shares_within_0.3_eV_of_the_valence_band_top_percent": {"Tl 6s": 52, "F 2p": 41, "Y 4d": 2, "the rest": 6}, "shares_within_0.3_eV_of_the_conduction_band_bottom_percent": {"Tl 6p": 48, "F 2p": 4, "Y 4d": 2, "Tl 6s": 2, "the rest": 44}, "shares_of_the_highest_filled_state_percent": {"Tl 6s": 50, "F 2p": 45, "the rest": 5}, "shares_of_the_lowest_empty_state_percent": {"Tl 6p": 47, "F 2p": 4, "Y 4d": 4, "Tl 6s": 2, "the rest": 43}}, "structure": {"cell": {"a": 9.698}, "sites": [["Fr", "8c", 0.25, 0.25, 0.25], ["Tl", "4a", 0, 0, 0], ["Y", "4b", 0.5, 0.5, 0.5], ["F", "24e", 0.2765, 0, 0]], "relaxed_in": "r²SCAN", "starting_structure": "a guess, made by putting other elements into another crystal's structure, with its cell estimated from like compounds, by learned potentials and a fit to DFT's volumes"}, "ground_state": {"method": "r²SCAN", "program": "our DFT code", "energy_above_hull_meV_per_atom": 0, "magnetic_order": "none"}, "notes_on_the_results": {"notes": ["The rest of the states lies in shells that aren't named, such as most elements' outer s, or in no orbital, as between the atoms. At the conduction-band bottom it is so large that the named shells are a poor description. Most metals' empty p shells aren't projected on, so their neighbours' counts and shares take in part of that weight."]}, "run_times": {"this_property": ["Our DFT code, r²SCAN single point with density of states (10 atoms, 5×5×5 k-mesh, 10×10×10 k-mesh for the density of states): 8 s on 16 vCPUs (Intel Xeon)."]}}